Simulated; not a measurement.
{"material": "P6₃/mmc VP(10-10) on R-3m RbNdSe₂(0001)", "family": "metals on semiconductors and insulators", "design": {"substrate": "RbNdSe2", "film": "VP", "fit": 1}, "method": "One abrupt interface between two stoichiometric slabs in vacuum, at 0 K, with the film strained to the substrate. Indices are on the axes of each space group's standard setting. Each crystal was relaxed beforehand in r²SCAN+rVV10 in VASP. The learned potential PET-MAD ranked its faces and endings, and with D3 chose the arrangement, and but for magnetic metals and some other magnets set the film's thinning and inner displacements and each slab's far face, which DFT holds as they are. r²SCAN+rVV10 in our DFT code (PAW, 480 eV, dipole correction) relaxed up to 6 Å on each side of the interface, and the same atoms of each slab alone, for up to three pairs of endings. The values are those of the pair with the highest work of separation less the cost of its two cuts, which is the potential's less what the bare slabs gain in DFT. Band edges are those of the unstrained bulk crystals in HSE06, plus any spin–orbit shift from r²SCAN in VASP, lined up by the atoms' potentials in each slab's middle, and followed to the interface along any field there.", "check_against_measurements": {"summary": "The barriers were compared with published measurements on 249 pairs, whatever face was measured and with a pair's two barriers related by its measured gap, and were 0.45 eV off for electrons and 0.53 for holes (root mean square), with the largest misses on wide gaps. Their differences between two substrates under one metal beat predicting none, though for electrons only narrowly without the gaps of over 5 eV, but those between two metals on one substrate didn't: they were 0.44 eV off against 0.38, though 70% of those measured at 0.2 eV or more had the right sign. The works were compared with those of 62 pairs, mostly from liquid drops on ceramics or glass and then raised by 28% (the median by which the solid metals' calculated surface energies exceed their liquids' measured surface tensions), and were 0.76 J/m² too high on average, most of all on nitrides, SiC and diamond, and their differences were worse than predicting none (1.04 against 0.54 J/m²). The dipole is unchecked. Where two metals' barriers were calculated to differ by 0.65 eV or more, the measured difference was typically a third of that, so a ranking of metals is the calculation's, and may not hold in real contacts. The 25 electron barriers that were calculated at 0.6 eV or less, with 1.5 eV or more for holes, were 0.5 eV too low on average. About a fifth of the library was added after this comparison: most of its magnets, ordered alloys and semimetals, every crystal of over 24 atoms, and those with Pr, Nd or a noble gas. Eleven electron barriers with those metals, seven of them Cr's, were then 0.77 eV off, or 0.43 without Cr on BN, which was 2.2 eV too low. Three more were stopped unfinished.", "properties": {"electron barrier": {"bar": "missed, with an error in a change of substrate of 0.63 eV, against a bar of 0.40 and 1.31 for predicting no change", "least_change_taken_as_resolved": "0.65 eV"}, "hole barrier": {"bar": "missed, with an error in a change of substrate of 0.80 eV, against a bar of 0.40 and 1.71 for predicting no change", "least_change_taken_as_resolved": "0.8 eV"}}, "failed": {"a barrier's change between two metals on one substrate": "an error of 0.44 eV, against a bar of 0.40 and 0.38 for predicting no change", "work of separation": "an error in a change of 1.04 J/m², against a bar of 0.45 and 0.54 for predicting no change"}}, "known_limit": "Against measurements of liquid metals on crystals with a gap, this method's works of separation did worse than predicting no change. They are those of ideal, clean faces, and can be many times the measured ones, above all on diamond, SiC and nitrides.", "warnings": ["The 4f electrons of Nd are held in the core, as for a trivalent atom, by pslibrary's PAW files with an added f projector that was set by agreement with VASP.", "In real RbNdSe₂, 4f levels can lie inside this gap, which may then be narrower, and neither code has them.", "Nothing tests how far the two crystals would react in time, or whether this interface could be grown. Other faces, endings or oxygen contents can give very different values."], "caution": "Some of these results are doubtful; see the notes after them.", "substrate": {"formula": "RbNdSe2", "space_group": "R-3m", "lattice_lengths_A": [4.344, 4.344, 23.773], "face": "(0001)", "cells_in_the_ending": 2, "outer_planes_before_relaxing": "Rb, Se₂ at 2.4 Å", "on_the_relaxed_bare_face": "each element's outermost atom lies at a depth of 0.0 Å for Rb, 2.0 Å for Se and 3.6 Å for Nd", "hse06_gap_eV": 2.51, "r2scan_rvv10_gap_without_spin_orbit_coupling_eV": 2.18, "spin_orbit_coupling_included": true, "bare_ionisation_energy_eV": 2.2, "bare_electron_affinity_eV": -0.31}, "film": {"formula": "VP", "space_group": "P6_3/mmc", "lattice_lengths_A": [3.137, 3.137, 6.195], "face": "(10-10)", "cells_in_the_ending": 1, "outer_planes_before_relaxing": "P, V₂ at 0.9 Å, P at 1.8 Å, P at 2.7 Å", "on_the_relaxed_bare_face": "each element's outermost atom lies at a depth of 0.0 Å for P and 1.0 Å for V", "note": "The lattice lengths are the unstrained crystal's, and the bare levels the strained film's.", "bare_work_function_eV": 4.88}, "fit": "5 cells of VP(10-10) on 6 of RbNdSe₂(0001), with [2-42-3] along [1-210], in 98.0 Å² and 172 atoms; the film is strained by +2.5% and −1.6% in the plane and −0.4% along its normal", "values": {"electron_barrier_eV": 2.46, "hole_barrier_eV": 0.05, "work_of_separation_J_per_m2": 0.3, "shortest_distance_across_A": 3.36, "interface_dipole_eV": 2.74}, "standard_errors": {"electron_barrier_eV": 0.2, "hole_barrier_eV": 0.2, "interface_dipole_eV": 0.2}, "definitions": {"electron_barrier_eV": "The substrate's conduction edge less the Fermi level.", "hole_barrier_eV": "The Fermi level less the substrate's valence edge.", "work_of_separation_J_per_m2": "The energy to part the interface into two relaxed slabs, with the film still strained.", "shortest_distance_across_A": "The shortest distance between an atom of the substrate and one of the film.", "interface_dipole_eV": "How far joining raises the film's levels against the substrate's, from where a common vacuum level puts them.", "standard_errors": "Rough allowances for tied endings, a field in a slab, charge in r²SCAN's bands or a semimetal's gap on the k-mesh. They aren't statistical, and leave out the method's own error."}, "search": ["the learned potential PET-MAD, with D3's dispersion, relaxed 32 placings, and has a work of separation of 0.44 J/m² for this one", "RbNdSe₂(0001) is made neutral by a partly filled outer plane, and ends, before relaxing and in 2 cells of its face, in Rb, Se₂ at 2.4 Å", "VP ends, before relaxing and in one cell of its face, in P, V₂ at 0.9 Å, P at 1.8 Å, P at 2.7 Å", "the potential has no spin, and was given La in place of Nd"], "other_endings": [], "bonding": "shortest distance across 3.36 Å (P–Rb, the film's atom first); contacts within 1.17 times their covalent radii and 0.7 Å of both atoms' shortest: P–Rb 4.1 per nm² at 3.36–3.81 Å, V–Rb 2.0 per nm² at 4.02–4.30 Å", "structure": {"cell_A": [[-8.688, 0.0, 0.0], [-2.172, -11.286, 0.0], [0.0, 0.0, 51.84]], "symbols": "Rb Se Se Nd Nd Se Se Rb Rb Se Se Nd Nd Se Se Rb Rb Se Se Nd Nd Se Se Rb Rb Se Se Nd Nd Se Se Rb Rb Se Se Nd Nd Se Se Rb Rb Se Se Nd Nd Se Se Rb Rb Se Se Nd Nd Se Se Rb Rb Se Se Nd Nd Se Se Rb Rb Se Se Nd Nd Se Se Rb P V V P P V V P P V V P P V V P P V V P P V V P P V V P P V V P P V V P P V V P P V V P P V V P P V V P P V V P P V V P P V V P P V V P P V V P P V V P P V V P P V V P P V V P P V V P P V V P P V V P", "substrate_atoms": 72, "positions_from_the_learned_potential_A": [[-8.72, -7.54, 6.51], [-2.18, -8.78, 8.57], [-8.69, -5.02, 8.54], [-6.5, -6.26, 10.19], [-2.19, -6.28, 10.22], [-8.69, -7.52, 11.86], [-4.34, -7.52, 11.86], [-8.69, -5.02, 14.22], [-2.17, -8.78, 14.22], [-2.17, -6.27, 16.57], [-6.52, -6.27, 16.57], [-4.34, -7.52, 18.18], [-8.69, -7.52, 18.18], [-8.69, -5.02, 19.79], [-2.17, -8.78, 19.79], [-6.52, -6.27, 22.14], [-2.17, -6.27, 22.14], [-8.71, -7.52, 24.38], [-4.33, -7.5, 24.4], [-2.19, -8.78, 26.09], [-8.69, -5.0, 26.08], [-6.55, -6.3, 27.66], [-2.18, -6.24, 27.7], [-8.76, -7.61, 29.77], [-4.37, -0.02, 6.51], [-6.52, -1.26, 8.57], [-6.52, -8.78, 8.54], [-4.33, -10.02, 10.19], [-8.71, -10.04, 10.22], [-4.34, -0.0, 11.86], [-8.69, -0.0, 11.86], [-6.52, -8.78, 14.22], [-6.52, -1.25, 14.22], [-8.69, -10.03, 16.57], [-4.34, -10.03, 16.57], [-8.69, -0.0, 18.18], [-4.34, -0.0, 18.18], [-6.52, -8.78, 19.79], [-6.52, -1.25, 19.79], [-4.34, -10.03, 22.14], [-8.69, -10.03, 22.14], [-4.36, -0.02, 24.4], [-10.84, -11.28, 24.41], [-6.53, -1.28, 26.13], [-6.5, -8.77, 26.03], [-4.34, -10.01, 27.62], [-8.68, -10.04, 27.65], [-6.42, -11.17, 29.81], [-2.2, -3.78, 6.51], [-4.35, -5.02, 8.57], [-2.18, -1.25, 8.54], [-8.67, -2.5, 10.19], [-4.36, -2.52, 10.22], [-2.17, -3.76, 11.86], [-6.52, -3.76, 11.86], [-2.17, -1.25, 14.22], [-4.34, -5.02, 14.22], [-4.34, -2.51, 16.57], [-8.69, -2.51, 16.57], [-6.52, -3.76, 18.18], [-2.17, -3.76, 18.18], [-2.17, -1.25, 19.79], [-4.34, -5.02, 19.79], [-8.69, -2.51, 22.14], [-4.34, -2.51, 22.14], [-2.2, -3.77, 24.41], [-6.51, -3.76, 24.41], [-4.38, -5.02, 26.15], [-2.16, -1.25, 26.08], [-8.7, -2.52, 27.69], [-4.32, -2.5, 27.74], [-2.12, -3.75, 30.03], [-6.25, -8.37, 45.33], [-8.35, -8.45, 44.27], [-6.33, -10.54, 44.27], [-4.08, -10.62, 43.6], [-7.34, -9.5, 42.51], [-7.36, -7.22, 41.69], [-5.15, -9.52, 41.69], [-3.0, -9.5, 40.79], [-6.26, -8.37, 39.9], [-8.43, -8.37, 39.0], [-6.26, -10.62, 39.0], [-4.08, -10.62, 38.1], [-7.34, -9.5, 37.21], [-7.32, -7.26, 36.31], [-5.19, -9.48, 36.31], [-3.0, -9.5, 35.48], [-6.25, -8.37, 34.39], [-8.51, -8.28, 33.75], [-6.16, -10.71, 33.75], [-4.1, -10.63, 32.63], [-4.08, -6.11, 45.33], [-6.17, -6.19, 44.27], [-4.16, -8.29, 44.27], [-1.91, -8.37, 43.6], [-5.17, -7.24, 42.51], [-5.19, -4.96, 41.69], [-2.98, -7.26, 41.69], [-9.51, -7.24, 40.79], [-4.08, -6.11, 39.9], [-6.25, -6.11, 39.0], [-4.08, -8.37, 39.0], [-1.91, -8.37, 38.1], [-5.17, -7.24, 37.21], [-5.15, -5.0, 36.31], [-3.02, -7.22, 36.32], [-9.51, -7.24, 35.5], [-4.08, -6.12, 34.4], [-6.33, -6.02, 33.74], [-4.0, -8.46, 33.73], [-1.91, -8.36, 32.65], [-1.91, -3.85, 45.33], [-4.0, -3.94, 44.27], [-1.99, -6.03, 44.27], [-8.43, -6.11, 43.6], [-3.0, -4.98, 42.51], [-3.01, -2.71, 41.69], [-9.5, -5.0, 41.69], [-7.34, -4.98, 40.79], [-1.91, -3.85, 39.9], [-4.08, -3.85, 39.0], [-1.91, -6.11, 39.0], [-8.43, -6.11, 38.1], [-2.99, -4.98, 37.21], [-2.98, -2.75, 36.31], [-9.53, -4.96, 36.31], [-7.34, -4.98, 35.49], [-1.9, -3.85, 34.38], [-4.17, -3.79, 33.76], [-1.82, -6.2, 33.74], [-8.42, -6.08, 32.66], [-8.42, -1.59, 45.33], [-1.83, -1.68, 44.27], [-8.5, -3.77, 44.27], [-6.25, -3.85, 43.6], [-0.82, -2.73, 42.51], [-0.84, -0.45, 41.69], [-7.32, -2.74, 41.69], [-5.17, -2.72, 40.79], [-8.43, -1.6, 39.9], [-1.91, -1.59, 39.0], [-8.43, -3.85, 39.0], [-6.26, -3.85, 38.1], [-0.82, -2.72, 37.21], [-0.8, -0.48, 36.31], [-7.36, -2.7, 36.31], [-5.17, -2.73, 35.5], [-8.42, -1.59, 34.39], [-1.99, -1.5, 33.74], [-8.33, -3.92, 33.75], [-6.24, -3.85, 32.67], [-8.42, -10.62, 45.33], [-10.52, -10.71, 44.27], [-6.33, -1.52, 44.27], [-4.08, -1.6, 43.6], [-7.34, -0.47, 42.51], [-9.53, -9.48, 41.69], [-5.15, -0.49, 41.69], [-3.0, -0.47, 40.79], [-8.43, -10.62, 39.9], [-10.6, -10.62, 39.0], [-6.26, -1.59, 39.0], [-4.08, -1.6, 38.1], [-7.34, -0.47, 37.21], [-9.5, -9.52, 36.31], [-5.19, -0.45, 36.31], [-2.99, -0.47, 35.5], [-8.43, -10.62, 34.38], [-10.68, -10.54, 33.72], [-6.17, -1.68, 33.74], [-4.08, -1.62, 32.65]], "relaxed_positions_A": [[-8.72, -7.54, 6.51], [-2.18, -8.78, 8.57], [-8.69, -5.02, 8.54], [-6.5, -6.26, 10.19], [-2.19, -6.28, 10.22], [-8.69, -7.52, 11.86], [-4.34, -7.52, 11.86], [-8.69, -5.02, 14.22], [-2.17, -8.78, 14.22], [-2.17, -6.27, 16.57], [-6.52, -6.27, 16.57], [-4.34, -7.52, 18.18], [-8.69, -7.52, 18.18], [-8.69, -5.02, 19.79], [-2.17, -8.78, 19.79], [-6.52, -6.27, 22.14], [-2.17, -6.27, 22.14], [-8.69, -7.52, 24.45], [-4.33, -7.5, 24.45], [-2.18, -8.78, 26.09], [-8.67, -5.0, 26.09], [-6.51, -6.28, 27.66], [-2.17, -6.26, 27.67], [-8.72, -7.58, 29.76], [-4.37, -0.02, 6.51], [-6.52, -1.26, 8.57], [-6.52, -8.78, 8.54], [-4.33, -10.02, 10.19], [-8.71, -10.04, 10.22], [-4.34, 0.0, 11.86], [-8.69, 0.0, 11.86], [-6.52, -8.78, 14.22], [-6.52, -1.25, 14.22], [-8.69, -10.03, 16.57], [-4.34, -10.03, 16.57], [-8.69, 0.0, 18.18], [-4.34, 0.0, 18.18], [-6.52, -8.78, 19.79], [-6.52, -1.25, 19.79], [-4.34, -10.03, 22.14], [-8.69, -10.03, 22.14], [-4.36, -0.02, 24.46], [-10.84, -11.29, 24.47], [-6.54, -1.28, 26.13], [-6.5, -8.76, 26.05], [-4.34, -10.02, 27.63], [-8.68, -10.03, 27.64], [-6.47, -11.2, 29.79], [-2.2, -3.78, 6.51], [-4.35, -5.02, 8.57], [-2.18, -1.25, 8.54], [-8.67, -2.5, 10.19], [-4.36, -2.52, 10.22], [-2.17, -3.76, 11.86], [-6.52, -3.76, 11.86], [-2.17, -1.25, 14.22], [-4.34, -5.02, 14.22], [-4.34, -2.51, 16.57], [-8.69, -2.51, 16.57], [-6.52, -3.76, 18.18], [-2.17, -3.76, 18.18], [-2.17, -1.25, 19.79], [-4.34, -5.02, 19.79], [-8.69, -2.51, 22.14], [-4.34, -2.51, 22.14], [-2.18, -3.77, 24.46], [-6.5, -3.75, 24.47], [-4.36, -5.01, 26.12], [-2.15, -1.25, 26.08], [-8.71, -2.52, 27.69], [-4.33, -2.5, 27.69], [-2.21, -3.78, 29.92], [-6.25, -8.37, 45.39], [-8.34, -8.45, 44.33], [-6.33, -10.55, 44.33], [-4.08, -10.63, 43.66], [-7.34, -9.5, 42.57], [-7.36, -7.22, 41.74], [-5.15, -9.52, 41.74], [-3.0, -9.5, 40.85], [-6.25, -8.37, 39.96], [-8.43, -8.37, 39.06], [-6.25, -10.63, 39.06], [-4.08, -10.63, 38.15], [-7.34, -9.5, 37.26], [-7.33, -7.26, 36.36], [-5.18, -9.48, 36.35], [-3.0, -9.5, 35.47], [-6.25, -8.37, 34.47], [-8.48, -8.31, 33.77], [-6.2, -10.68, 33.77], [-4.1, -10.63, 32.71], [-4.08, -6.11, 45.39], [-6.17, -6.19, 44.33], [-4.16, -8.29, 44.33], [-1.91, -8.37, 43.66], [-5.17, -7.24, 42.57], [-5.18, -4.96, 41.74], [-2.98, -7.26, 41.74], [-9.51, -7.24, 40.85], [-4.08, -6.11, 39.96], [-6.25, -6.11, 39.06], [-4.08, -8.37, 39.06], [-1.91, -8.37, 38.15], [-5.17, -7.24, 37.26], [-5.16, -5.0, 36.36], [-3.01, -7.23, 36.36], [-9.51, -7.24, 35.49], [-4.09, -6.12, 34.48], [-6.3, -6.05, 33.74], [-4.04, -8.43, 33.74], [-1.9, -8.36, 32.72], [-1.91, -3.85, 45.39], [-4.0, -3.94, 44.33], [-1.99, -6.03, 44.33], [-8.42, -6.11, 43.66], [-2.99, -4.99, 42.57], [-3.01, -2.71, 41.74], [-9.5, -5.0, 41.74], [-7.34, -4.98, 40.85], [-1.91, -3.85, 39.96], [-4.08, -3.85, 39.06], [-1.91, -6.11, 39.06], [-8.43, -6.11, 38.15], [-3.0, -4.99, 37.26], [-2.98, -2.75, 36.36], [-9.52, -4.96, 36.36], [-7.34, -4.98, 35.48], [-1.91, -3.85, 34.48], [-4.13, -3.81, 33.76], [-1.87, -6.17, 33.76], [-8.43, -6.1, 32.76], [-8.42, -1.6, 45.39], [-1.83, -1.68, 44.33], [-8.5, -3.78, 44.33], [-6.25, -3.86, 43.66], [-0.82, -2.73, 42.57], [-0.84, -0.45, 41.74], [-7.32, -2.75, 41.74], [-5.17, -2.73, 40.85], [-8.43, -1.6, 39.96], [-1.91, -1.6, 39.06], [-8.43, -3.85, 39.06], [-6.25, -3.85, 38.15], [-0.82, -2.72, 37.26], [-0.81, -0.48, 36.35], [-7.35, -2.71, 36.36], [-5.17, -2.73, 35.48], [-8.42, -1.59, 34.47], [-1.95, -1.54, 33.76], [-8.37, -3.9, 33.75], [-6.25, -3.85, 32.73], [-8.42, -10.63, 45.39], [-10.52, -10.71, 44.33], [-6.33, -1.52, 44.33], [-4.08, -1.6, 43.66], [-7.34, -0.47, 42.57], [-9.53, -9.48, 41.74], [-5.15, -0.49, 41.74], [-3.0, -0.47, 40.85], [-8.43, -10.63, 39.96], [-10.6, -10.63, 39.06], [-6.25, -1.6, 39.06], [-4.08, -1.6, 38.15], [-7.34, -0.47, 37.26], [-9.5, -9.52, 36.35], [-5.18, -0.45, 36.36], [-2.99, -0.47, 35.49], [-8.43, -10.63, 34.47], [-10.65, -10.57, 33.73], [-6.2, -1.66, 33.74], [-4.07, -1.62, 32.74]], "largest_force_eV_per_A": 0.05}, "notes_on_the_results": {"warnings": ["RbNdSe₂'s bare levels, and so the dipole, are those of its partly filled plane, and may be far from a real surface's. So may the line-up, where the crystals hardly bond.", "The Fermi level has reached r²SCAN's own valence band, whose carriers hold it back, so the barriers are less sure. The edges are read just behind the relaxed atoms."]}, "run_times": ["structure search with the learned potential PET-MAD and D3 (172 atoms): 124 s on 16 vCPUs (AMD EPYC).", "r²SCAN+rVV10 potentials and edges of a bulk crystal in our DFT code (4 atoms): 5 s on 16 vCPUs (AMD EPYC).", "HSE06 band edges of a bulk crystal in our DFT code (4 atoms): 32 s on 16 vCPUs (AMD EPYC).", "r²SCAN+rVV10 relaxation of a slab in our DFT code, 3 runs (72 to 172 atoms): 59 to 1,191 s each on 16 vCPUs (Intel Xeon).", "r²SCAN+rVV10 single point of a slab in our DFT code (172 atoms): 453 s on 60 vCPUs (Intel Xeon).", "r²SCAN+rVV10 single point of a slab in our DFT code, 2 runs (72 to 100 atoms): 113 to 277 s each on 16 vCPUs (Intel Xeon)."]}